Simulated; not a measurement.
{"series": "Ordered monolayers: R–SO₃H → RSO₃* + ½ H₂; bare W(110); 4.04 molecules per nm²", "what_changes": "the tail", "about": "These values are gathered from the members' own records, and the series may have further members that aren't given here. A pair of members is compared in the methods that have both. The methods disagree on it if two put it in opposite orders, each by more than any stated margin, and it's otherwise too close to tell if one is within that margin. Signs are counted likewise. A percentage is null where the mean size is within the margin. Agreement between methods doesn't show that they're right.", "quantities": [{"quantity": "the energy of the equation, per molecule, in eV", "methods_and_checks": ["Plane-wave PAW DFT in VASP 6.6.1, at 0 K with no vibrations. rev-vdW-DF2 relaxed the structures, and r²SCAN+rVV10, optB88-vdW and BEEF-vdW are single points on those. These calculations missed our marks against measured monolayers, as their changes of work function are off by 69 to 87%, mostly too negative, and their energies are unchecked. A second, harder search of 55 random layers found a packing over 0.1 eV lower for 3 of them, by up to 0.3 eV (16%). It moved their changes of work function, which depend strongly on the packing, by about 0.14 eV (12%) on average, and by up to 1.6 eV."], "members": [{"member": "R = butyl", "rev-vdW-DF2": -2.7, "r²SCAN+rVV10": -2.94, "optB88-vdW": -2.9, "BEEF-vdW": -2.3}, {"member": "R = phenyl", "rev-vdW-DF2": -2.79, "r²SCAN+rVV10": -3.02, "optB88-vdW": -2.99, "BEEF-vdW": -2.37}, {"member": "R = octyl", "rev-vdW-DF2": -3.02, "r²SCAN+rVV10": -3.26, "optB88-vdW": -3.36, "BEEF-vdW": -2.58}, {"member": "R = dodecyl", "rev-vdW-DF2": -3.36, "r²SCAN+rVV10": -3.59, "optB88-vdW": -3.84, "BEEF-vdW": -2.84}, {"member": "R = octadecyl", "rev-vdW-DF2": -3.84, "r²SCAN+rVV10": -4.1, "optB88-vdW": -4.53, "BEEF-vdW": -3.11}], "agreement": {"margin": 0.1, "all methods": {"on_each_member's_sign": {"agree": 5, "disagree": 0}, "on_each_pair's_order": {"agree": 9, "disagree": 0, "too_close_to_tell": 1}}, "r²SCAN+rVV10 against rev-vdW-DF2": {"on_each_member's_sign": {"agree": 5, "disagree": 0}, "on_each_pair's_order": {"agree": 9, "disagree": 0, "too_close_to_tell": 1}, "mean_difference": -0.24, "mean_absolute_difference_as_percent_of_the_mean_size": 7.6, "mean_absolute_difference_in_changes_between_members_as_percent_of_their_mean_size": 2.5}, "optB88-vdW against rev-vdW-DF2": {"on_each_member's_sign": {"agree": 5, "disagree": 0}, "on_each_pair's_order": {"agree": 9, "disagree": 0, "too_close_to_tell": 1}, "mean_difference": -0.382, "mean_absolute_difference_as_percent_of_the_mean_size": 12.2, "mean_absolute_difference_in_changes_between_members_as_percent_of_their_mean_size": 44.2}, "BEEF-vdW against rev-vdW-DF2": {"on_each_member's_sign": {"agree": 5, "disagree": 0}, "on_each_pair's_order": {"agree": 9, "disagree": 0, "too_close_to_tell": 1}, "mean_difference": 0.502, "mean_absolute_difference_as_percent_of_the_mean_size": 16.0, "mean_absolute_difference_in_changes_between_members_as_percent_of_their_mean_size": 26.7}}}, {"quantity": "the change of work function, in eV", "methods_and_checks": ["Plane-wave PAW DFT in VASP 6.6.1, at 0 K with no vibrations. rev-vdW-DF2 relaxed the structures, and r²SCAN+rVV10, optB88-vdW and BEEF-vdW are single points on those. These calculations missed our marks against measured monolayers, as their changes of work function are off by 69 to 87%, mostly too negative, and their energies are unchecked. A second, harder search of 55 random layers found a packing over 0.1 eV lower for 3 of them, by up to 0.3 eV (16%). It moved their changes of work function, which depend strongly on the packing, by about 0.14 eV (12%) on average, and by up to 1.6 eV."], "members": [{"member": "R = butyl", "rev-vdW-DF2": -3.32, "r²SCAN+rVV10": -3.47, "optB88-vdW": -3.28, "BEEF-vdW": -3.19}, {"member": "R = phenyl", "rev-vdW-DF2": -3.14, "r²SCAN+rVV10": -3.38, "optB88-vdW": -3.09, "BEEF-vdW": -3.03}, {"member": "R = octyl", "rev-vdW-DF2": -3.29, "r²SCAN+rVV10": -3.44, "optB88-vdW": -3.24, "BEEF-vdW": -3.17}, {"member": "R = dodecyl", "rev-vdW-DF2": -3.27, "r²SCAN+rVV10": -3.42, "optB88-vdW": -3.24, "BEEF-vdW": -3.15}, {"member": "R = octadecyl", "rev-vdW-DF2": -3.32, "r²SCAN+rVV10": -3.46, "optB88-vdW": -3.28, "BEEF-vdW": -3.19}], "agreement": {"margin": 0.3, "all methods": {"on_each_member's_sign": {"agree": 5, "disagree": 0}, "on_each_pair's_order": {"agree": 0, "disagree": 0, "too_close_to_tell": 10}}, "r²SCAN+rVV10 against rev-vdW-DF2": {"on_each_member's_sign": {"agree": 5, "disagree": 0}, "on_each_pair's_order": {"agree": 0, "disagree": 0, "too_close_to_tell": 10}, "mean_difference": -0.166, "mean_absolute_difference_as_percent_of_the_mean_size": 5.1, "mean_absolute_difference_in_changes_between_members_as_percent_of_their_mean_size": null}, "optB88-vdW against rev-vdW-DF2": {"on_each_member's_sign": {"agree": 5, "disagree": 0}, "on_each_pair's_order": {"agree": 0, "disagree": 0, "too_close_to_tell": 10}, "mean_difference": 0.042, "mean_absolute_difference_as_percent_of_the_mean_size": 1.3, "mean_absolute_difference_in_changes_between_members_as_percent_of_their_mean_size": null}, "BEEF-vdW against rev-vdW-DF2": {"on_each_member's_sign": {"agree": 5, "disagree": 0}, "on_each_pair's_order": {"agree": 0, "disagree": 0, "too_close_to_tell": 10}, "mean_difference": 0.122, "mean_absolute_difference_as_percent_of_the_mean_size": 3.7, "mean_absolute_difference_in_changes_between_members_as_percent_of_their_mean_size": null}}}]}